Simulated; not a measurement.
{"series": "Diffusion of Cu in place of Al, with one Al vacancy, along grain boundaries of RhAl (CsCl type)", "what_changes": "the boundary", "about": "These values are gathered from the members' own records, and the series may have further members that aren't given here. A pair of members is compared in the methods that have both. The methods disagree on it if two put it in opposite orders, each by more than any stated margin, and it's otherwise too close to tell if one is within that margin. Signs are counted likewise. A percentage is null where the mean size is within the margin. Agreement between methods doesn't show that they're right.", "quantities": [{"quantity": "migration barrier in the easiest direction, in eV", "methods_and_checks": ["r²SCAN forms and saddles in the DFT code, from a learned potential's search, with the other methods as single points on those structures, scaled to their own lattices. They're at 0 K, with one defect in a small periodic cell. Each migration barrier counts from the lowest state in its own cell, so a boundary that binds the mover can have a higher one than the crystal and still carry more. A migration barrier leaves out the cost of forming the defect. Antisites weren't sought beside a guest, while one of the host's own defects stands for any small group that was found with that atom less or more. Too few measurements could be compared to pass or fail our migration barriers in conducting compounds. The mean error of r²SCAN was 1.56 eV for 3 loosely measured activation energies of guests in films of TiN (205% of their size, with all of ours too high). Such measurements disagree widely, and a film may have open gaps between its grains."], "members": [{"member": "Σ3 (112)[1-10] symmetric tilt boundary", "r²SCAN": 2.35, "PBEsol": 2.32, "RPBE": 2.06}, {"member": "Σ5 (310)[001] symmetric tilt boundary", "r²SCAN": 1.32, "PBEsol": 1.33, "RPBE": 1.15}, {"member": "Σ3 (111)[1-10] symmetric tilt boundary", "r²SCAN": 2.2, "PBEsol": 2.22, "RPBE": 1.98}], "agreement": {"margin": 0.05, "all methods": {"on_each_member's_sign": {"agree": 3, "disagree": 0}, "on_each_pair's_order": {"agree": 3, "disagree": 0}}, "PBEsol against r²SCAN": {"on_each_member's_sign": {"agree": 3, "disagree": 0}, "on_each_pair's_order": {"agree": 3, "disagree": 0}, "mean_difference": 0.0, "mean_absolute_difference_as_percent_of_the_mean_size": 1.0, "mean_absolute_difference_in_changes_between_members_as_percent_of_their_mean_size": 4.9}, "RPBE against r²SCAN": {"on_each_member's_sign": {"agree": 3, "disagree": 0}, "on_each_pair's_order": {"agree": 3, "disagree": 0}, "mean_difference": -0.227, "mean_absolute_difference_as_percent_of_the_mean_size": 11.6, "mean_absolute_difference_in_changes_between_members_as_percent_of_their_mean_size": 11.7}}}, {"quantity": "segregation energy of the lowest state, in eV (negative where it's bound)", "methods_and_checks": ["r²SCAN forms and saddles in the DFT code, from a learned potential's search, with the other methods as single points on those structures, scaled to their own lattices. They're at 0 K, with one defect in a small periodic cell. Each migration barrier counts from the lowest state in its own cell, so a boundary that binds the mover can have a higher one than the crystal and still carry more. A migration barrier leaves out the cost of forming the defect. Antisites weren't sought beside a guest, while one of the host's own defects stands for any small group that was found with that atom less or more. Too few measurements could be compared to pass or fail our migration barriers in conducting compounds. The mean error of r²SCAN was 1.56 eV for 3 loosely measured activation energies of guests in films of TiN (205% of their size, with all of ours too high). Such measurements disagree widely, and a film may have open gaps between its grains. The perfect crystal's energy, from which a segregation energy counts, is corrected to a cell of 432 sites, by r²SCAN's change there, in every method. "], "members": [{"member": "Σ3 (112)[1-10] symmetric tilt boundary", "r²SCAN": 0.25, "PBEsol": 0.22, "RPBE": 0.26}, {"member": "Σ5 (310)[001] symmetric tilt boundary", "r²SCAN": -0.29, "PBEsol": -0.37, "RPBE": -0.23}, {"member": "Σ3 (111)[1-10] symmetric tilt boundary", "r²SCAN": -0.67, "PBEsol": -0.92, "RPBE": -0.64}], "agreement": {"margin": 0.05, "all methods": {"on_each_member's_sign": {"agree": 3, "disagree": 0}, "on_each_pair's_order": {"agree": 3, "disagree": 0}}, "PBEsol against r²SCAN": {"on_each_member's_sign": {"agree": 3, "disagree": 0}, "on_each_pair's_order": {"agree": 3, "disagree": 0}, "mean_difference": -0.12, "mean_absolute_difference_as_percent_of_the_mean_size": 29.8, "mean_absolute_difference_in_changes_between_members_as_percent_of_their_mean_size": 23.9}, "RPBE against r²SCAN": {"on_each_member's_sign": {"agree": 3, "disagree": 0}, "on_each_pair's_order": {"agree": 3, "disagree": 0}, "mean_difference": 0.0333, "mean_absolute_difference_as_percent_of_the_mean_size": 8.3, "mean_absolute_difference_in_changes_between_members_as_percent_of_their_mean_size": 5.4}}}, {"quantity": "migration barrier in the easiest direction less the perfect crystal's, in eV", "methods_and_checks": ["r²SCAN forms and saddles in the DFT code, from a learned potential's search, with the other methods as single points on those structures, scaled to their own lattices. They're at 0 K, with one defect in a small periodic cell. Each migration barrier counts from the lowest state in its own cell, so a boundary that binds the mover can have a higher one than the crystal and still carry more. A migration barrier leaves out the cost of forming the defect. Antisites weren't sought beside a guest, while one of the host's own defects stands for any small group that was found with that atom less or more. Too few measurements could be compared to pass or fail our migration barriers in conducting compounds. The mean error of r²SCAN was 1.56 eV for 3 loosely measured activation energies of guests in films of TiN (205% of their size, with all of ours too high). Such measurements disagree widely, and a film may have open gaps between its grains."], "members": [{"member": "Σ3 (112)[1-10] symmetric tilt boundary", "r²SCAN": -0.13, "PBEsol": -0.19, "RPBE": -0.18}, {"member": "Σ5 (310)[001] symmetric tilt boundary", "r²SCAN": -1.16, "PBEsol": -1.18, "RPBE": -1.09}, {"member": "Σ3 (111)[1-10] symmetric tilt boundary", "r²SCAN": -0.28, "PBEsol": -0.29, "RPBE": -0.26}], "agreement": {"margin": 0.05, "all methods": {"on_each_member's_sign": {"agree": 3, "disagree": 0}, "on_each_pair's_order": {"agree": 3, "disagree": 0}}, "PBEsol against r²SCAN": {"on_each_member's_sign": {"agree": 3, "disagree": 0}, "on_each_pair's_order": {"agree": 3, "disagree": 0}, "mean_difference": -0.03, "mean_absolute_difference_as_percent_of_the_mean_size": 5.7, "mean_absolute_difference_in_changes_between_members_as_percent_of_their_mean_size": 4.9}, "RPBE against r²SCAN": {"on_each_member's_sign": {"agree": 3, "disagree": 0}, "on_each_pair's_order": {"agree": 3, "disagree": 0}, "mean_difference": 0.0133, "mean_absolute_difference_as_percent_of_the_mean_size": 8.9, "mean_absolute_difference_in_changes_between_members_as_percent_of_their_mean_size": 11.7}}}, {"quantity": "activation energy of that mover's dilute flux in the easiest direction less the perfect crystal's, in eV (with the segregation energy counted)", "methods_and_checks": ["r²SCAN forms and saddles in the DFT code, from a learned potential's search, with the other methods as single points on those structures, scaled to their own lattices. They're at 0 K, with one defect in a small periodic cell. Each migration barrier counts from the lowest state in its own cell, so a boundary that binds the mover can have a higher one than the crystal and still carry more. A migration barrier leaves out the cost of forming the defect. Antisites weren't sought beside a guest, while one of the host's own defects stands for any small group that was found with that atom less or more. Too few measurements could be compared to pass or fail our migration barriers in conducting compounds. The mean error of r²SCAN was 1.56 eV for 3 loosely measured activation energies of guests in films of TiN (205% of their size, with all of ours too high). Such measurements disagree widely, and a film may have open gaps between its grains. The perfect crystal's energy, from which a segregation energy counts, is corrected to a cell of 432 sites, by r²SCAN's change there, in every method. "], "members": [{"member": "Σ3 (112)[1-10] symmetric tilt boundary", "r²SCAN": 0.12, "PBEsol": 0.03, "RPBE": 0.08}, {"member": "Σ5 (310)[001] symmetric tilt boundary", "r²SCAN": -1.45, "PBEsol": -1.55, "RPBE": -1.33}, {"member": "Σ3 (111)[1-10] symmetric tilt boundary", "r²SCAN": -0.96, "PBEsol": -1.21, "RPBE": -0.9}], "agreement": {"margin": 0.05, "all methods": {"on_each_member's_sign": {"agree": 2, "disagree": 0, "too_close_to_tell": 1}, "on_each_pair's_order": {"agree": 3, "disagree": 0}}, "PBEsol against r²SCAN": {"on_each_member's_sign": {"agree": 2, "disagree": 0, "too_close_to_tell": 1}, "on_each_pair's_order": {"agree": 3, "disagree": 0}, "mean_difference": -0.147, "mean_absolute_difference_as_percent_of_the_mean_size": 17.4, "mean_absolute_difference_in_changes_between_members_as_percent_of_their_mean_size": 10.2}, "RPBE against r²SCAN": {"on_each_member's_sign": {"agree": 3, "disagree": 0}, "on_each_pair's_order": {"agree": 3, "disagree": 0}, "mean_difference": 0.0467, "mean_absolute_difference_as_percent_of_the_mean_size": 8.7, "mean_absolute_difference_in_changes_between_members_as_percent_of_their_mean_size": 10.2}}}]}